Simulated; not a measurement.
{"formula": "BeS", "space_group": "R3m", "property": "a calculation that gave no result", "of": {"calculation": "the study of self-trapping", "settings": {"carrier": "electron", "hopping": true}}, "method": {"name": "the study of self-trapping, for the crystal as relaxed in r²SCAN", "program": "VASP 6.6.1"}, "notes": ["The remaining notes are on the crystal's structure and ground state.", "The gap in r²SCAN is typically 20 to 30% too narrow, by our tests."], "structure": {"cell": {"a": 3.442, "c": 168.76}, "sites": [["Be", "3a", 0, 0, 0], ["Be", "3a", 0, 0, 0.0334], ["Be", "3a", 0, 0, 0.0668], ["Be", "3a", 0, 0, 0.1168], ["Be", "3a", 0, 0, 0.1668], ["Be", "3a", 0, 0, 0.2167], ["Be", "3a", 0, 0, 0.2667], ["Be", "3a", 0, 0, 0.3167], ["Be", "3a", 0, 0, 0.3834], ["Be", "3a", 0, 0, 0.4335], ["Be", "3a", 0, 0, 0.4834], ["Be", "3a", 0, 0, 0.5334], ["Be", "3a", 0, 0, 0.5834], ["Be", "3a", 0, 0, 0.6334], ["Be", "3a", 0, 0, 0.6834], ["Be", "3a", 0, 0, 0.7501], ["Be", "3a", 0, 0, 0.8001], ["Be", "3a", 0, 0, 0.8501], ["Be", "3a", 0, 0, 0.9001], ["Be", "3a", 0, 0, 0.95], ["S", "3a", 0, 0, 0.0125], ["S", "3a", 0, 0, 0.0459], ["S", "3a", 0, 0, 0.0793], ["S", "3a", 0, 0, 0.1293], ["S", "3a", 0, 0, 0.1793], ["S", "3a", 0, 0, 0.2292], ["S", "3a", 0, 0, 0.2792], ["S", "3a", 0, 0, 0.3292], ["S", "3a", 0, 0, 0.396], ["S", "3a", 0, 0, 0.446], ["S", "3a", 0, 0, 0.4959], ["S", "3a", 0, 0, 0.5459], ["S", "3a", 0, 0, 0.5959], ["S", "3a", 0, 0, 0.6458], ["S", "3a", 0, 0, 0.6959], ["S", "3a", 0, 0, 0.7626], ["S", "3a", 0, 0, 0.8126], ["S", "3a", 0, 0, 0.8626], ["S", "3a", 0, 0, 0.9126], ["S", "3a", 0, 0, 0.9625]], "relaxed_in": "r²SCAN", "starting_structure": "a guess, made by putting other elements into another crystal's structure, and relaxing or resizing it with learned potentials"}, "ground_state": {"method": "r²SCAN", "program": "our DFT code", "energy_above_hull_meV_per_atom": 0, "magnetic_order": "none"}, "notes_on_the_results": {"notes": ["The self-trapping energy isn't settled, since not every starting structure's relaxation finished, and one that didn't might have led to the lowest state."]}, "run_times": {"this_calculation": ["Our DFT code, r²SCAN single point (40 atoms, 49 k-points): 8 s on 16 vCPUs (Intel Xeon).", "Our DFT code, r²SCAN DFPT Γ-point phonons, permittivity and Born charges with their ground state (40 atoms, 49 k-points, 240-point k-mesh for the field's response in a reduced basis): 77 min on 16 vCPUs (Intel Xeon)."]}}